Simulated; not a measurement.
{"formula": "CmAt3", "space_group": "R-3", "property": "orbital make-up of the electronic states", "method": {"name": "r²SCAN+rVV10, with Löwdin's projections of the states", "program": "our DFT code", "known_error": "In our tests on 61 crystals, our DFT code and VASP agreed within 0.05 eV on a centre and 1 point on a share nine times in ten, but another choice of orbitals often changes a share by 10 to 60% of itself, and typically moves a centre by 0.1 eV, or by 0.3 for an early metal's d and 0.7 for a metal's p."}, "notes": ["Our DFT code projects the states on free atoms' orbitals, made orthogonal by Löwdin's method, and our own script averages over energy, so counts and shares are approximate.", "A shell's centre is the mean energy of the middle 80% of its filled states, over all its element's atoms, and its marks are the means around their 10% and 90% points. Its count includes its share of the bonds, so a formally empty shell has one too.", "Energies are from the valence-band top, and states are counted down to −12 eV, or −17 for Cm 6d and At 6p. A shell may have gaps between its marks, so its centre is a mean and needn't be a level. Weight in a distant band can pull a mark far out, and the centre too.", "In reality the 5f states of Cm are much changed by spin–orbit coupling and by correlation, which are left out, so their figures are only a rough guide.", "The shares of the highest filled and the lowest empty state are means over any states that are degenerate with them. Those within 0.3 eV can differ, since a flatter band nearby can outweigh that state.", "The rest of the states lies in shells that aren't named, such as most elements' outer s, or in no orbital, as between the atoms. Most metals' empty p shells aren't projected on, so their neighbours' counts and shares take in part of that weight.", "The d shell of Cm is wide enough to take in part of the neighbours' states, so its weight in the filled states can be too high.", "These states are calculated without spin–orbit coupling, which would split At 6p.", "The remaining notes are on the crystal's structure and ground state.", "Nearly all the compounds of At and Cm from which the hull is built are copies of like elements' compounds, so a missing competing phase is likelier than usual.", "Spin–orbit coupling, left out unless a result names it, is strong in At. In our r²SCAN tests it raised four astatides' formation energies by 0.2 eV per At atom, lowered KAtF₄'s by as much, and narrowed the astatides' gaps by up to 0.9 eV.", "The gap in r²SCAN+rVV10 is typically 20 to 30% too narrow, by our tests.", "With spin–orbit coupling a gap in r²SCAN+rVV10 is usually too narrow, so it needn't be nearer the real one than the gap without.", "r²SCAN+rVV10 can choose the wrong magnetic order, or give one to a crystal that really has none."], "structure": {"cell": {"a": 7.752, "c": 21.478}, "sites": [["Cm", "6c", 0, 0, 0.1663], ["At", "18f", 0.001, 0.3366, 0.4136]], "relaxed_in": "r²SCAN+rVV10", "starting_structure": "a guess, made by putting other elements into another crystal's structure, with its cell estimated from like compounds, by learned potentials and a fit to DFT's volumes"}, "values": {"filled_shells": {"Cm 6d": {"electrons_per_atom": 1.9, "centre_eV": -2.47, "lower_mark_eV": -11.3, "upper_mark_eV": -0.9}, "Cm 5f": {"electrons_per_atom": 7.1, "centre_eV": -2.94, "lower_mark_eV": -3.1, "upper_mark_eV": -2.5}, "At 6p": {"electrons_per_atom": 5.2, "centre_eV": -1.43, "lower_mark_eV": -2.8, "upper_mark_eV": -0.4}}, "shares_within_0.3_eV_of_the_valence_band_top_percent": {"At 6p": 92, "Cm 5f": 5, "Cm 6d": 2, "the rest": 1}, "shares_within_0.3_eV_of_the_conduction_band_bottom_percent": {"Cm 5f": 93, "Cm 6d": 4, "At 6p": 2, "the rest": 1}, "shares_of_the_highest_filled_state_percent": {"At 6p": 90, "Cm 5f": 9, "the rest": 1}, "shares_of_the_lowest_empty_state_percent": {"Cm 5f": 92, "Cm 6d": 6, "At 6p": 1, "the rest": 1}}, "ground_state": {"method": "r²SCAN+rVV10", "program": "our DFT code", "energy_above_hull_meV_per_atom": 6, "magnetic_order": "antiferromagnetic"}, "notes_on_the_results": {"notes": ["The remaining notes are on the crystal's structure and ground state.", "The crystal lies 6 meV per atom above another structure of this formula, one built by analogy with a form of CeI₃, in space group Cmcm."]}, "run_times": {"this_property": ["Our DFT code, r²SCAN+rVV10 single point with density of states (8 atoms, 4×4×4 k-mesh, 9×9×9 k-mesh for the density of states, spin-polarised): 2.6 min on 16 vCPUs (Intel Xeon)."]}}